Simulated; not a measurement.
{"property": "cleavage with guests", "host": "TaN", "host_structure": "WC-type", "plane": "(1 0 -1 0)", "guest": "C between sites", "coverage": "2.95 per nm², which is 1 in 4 of the plane's own cells", "series": ["The cleavage of WC-type TaN on (1 0 -1 0), with guests between sites, 1 in 4 cells", "The cleavage of WC-type TaN on (1 0 -1 0), with C between sites"], "definition": "The guests lie in an ordered sheet at the cut. The work of separation is the energy to part the crystal at a cut, per unit area, and so is the sum of the two new faces' energies. The rigid one moves the two sides apart with no atom relaxed, and the traction is its slope with the opening. The relaxed work's change for each guest is the guest's energy on the new face less that in the crystal, which is the segregation energy in Rice and Wang's theory of embrittlement. A negative one weakens the crystal. The number of guests is fixed, as in a fast fracture, and every cell is neutral. The relaxed work takes them from their lowest form in the crystal to their lowest on a face, and the rigid one parts the crystal as it has relaxed around them. The rigid values are those of one cut. The cut one layer further along, or one that leaves the guests on the other half, can be weaker. Other defects of the same atoms in the crystal, such as a guest on a host atom's site, with that atom pushed out, weren't searched, and may be lower. The z axis is the plane's normal, so a slab's upper face is (1 0 -1 0).", "method": "r²SCAN in VASP 6.6.1 (a patched build), on 40 sites that are 12.7 Å thick, in a cell of 5.87 × 6.47 Å at 63°, with about 12.5 Å of vacuum once they're apart. The learned potential PET-MAD ranked the plane's cuts, of which r²SCAN's lowest was taken, and searched the clean faces for a reconstruction in this cell. It then relaxed the guest from a grid over the faces and from just under them, and from the crystal's empty spheres near the cut, in 205 relaxations. r²SCAN relaxed the lowest forms, and every value and structure here is DFT's. In the crystal the plane's lattice and the cell's lean were held, and its height relaxed on the coarser mesh, so the traction at no opening isn't quite zero. Moments were tried with the guest in the crystal and on a face. In the guest's relaxations, the host's own atoms were given moments only on a face whose clean form has some. Proposed forms in which a layer peels off were left out, since in a metastable crystal they begin another phase. So were clean faces on which the search's heat or hard shakes had put an atom on another element's site, or sunk one metal below another, which takes diffusion. The slab's middle, with 8 of its atoms, was held as in the crystal. The rest was relaxed on 16 k-points, and the energy is on 48 k-points, with Methfessel–Paxton smearing of 0.2 eV and, where its faces differ, a dipole correction. A relaxation had that only if the slab has a gap and its two vacuum levels differ by over 1 eV. The closed cell has the same points in the plane, and its cut was opened by lengthening its third vector, with fewer points along that as it opens, which can move the curve's tail by up to 3% of the work. All values are from plane waves to 600 eV and the PAW datasets Ta_sv_GW, N_GW_new and C_GW_new. Stresses were corrected for the basis's Pulay stress. Moments, parallel on each face, were tried on any d elements among the atoms that lose bonds, and then also on any C or N that loses about three or more. A magnetic state is given if it's over 4 meV lower, so where moments are just setting in, a traction can be too high by a few per cent of the peak. PBEsol, RPBE and r²SCAN+rVV10 repeated the key energies, and the traction at r²SCAN's peak, as single points on its structures, strained to their own lattices, but for r²SCAN+rVV10, which is on r²SCAN's. The other functionals had the starting moments of r²SCAN's magnetic states, and tried no others. Bader's charges are from critic2. Neighbours are listed out to 2.72 Å, or to 1.22 times the nearest one's distance if that is more, and gaps are those on the k-mesh. There is no spin–orbit coupling, zero-point motion or temperature.", "known_errors": "Values of this sort haven't been checked against measurements. In a few tests, a finer k-mesh, a thicker slab or single points in a second code, our DFT code, moved a guest's change in the relaxed work by about 0.01 eV, or under 1% of its cell's work. A harder search of 9 random cases moved none by over 0.01 eV. Those forms are included, but a face, or a guest on a site, may have a lower one too. The changes in the rigid work and the traction depend far more on the guest's form, and on how it lies to the cut: with N in AlN, two equally low forms give the first as 0.0 and −1.0 eV. ", "doubts": ["Some of these results are doubtful; see the notes after them."], "change_in_the_relaxed_work_eV_per_guest": {"r2SCAN": -2.68, "PBEsol": -2.33, "RPBE": -2.28, "r2SCAN+rVV10": -2.64}, "agreement_on_that_change": "The methods agree on the sign. They span 0.4 eV, or 16% of their mean size.", "change_in_the_relaxed_work_percent": {"r2SCAN": -30.4, "PBEsol": -26.5, "RPBE": -36.3, "r2SCAN+rVV10": -25.3}, "change_in_the_rigid_work_eV_per_guest": {"r2SCAN": null, "PBEsol": -2.67, "RPBE": -2.79, "r2SCAN+rVV10": null}, "change_in_the_peak_traction_percent": {"r2SCAN": -6.9, "PBEsol": -4.9, "RPBE": -6.0, "r2SCAN+rVV10": -6.8}, "agreement_on_the_traction's_change": "The methods agree on the sign. They span 2 percentage points, or 33% of their mean size.", "relaxed_work_of_separation_J_per_m2": {"with_guests": {"r2SCAN": 2.9, "PBEsol": 3.09, "RPBE": 1.856, "r2SCAN+rVV10": 3.69}, "clean": {"r2SCAN": 4.17, "PBEsol": 4.2, "RPBE": 2.92, "r2SCAN+rVV10": 4.94}}, "peak_traction_GPa": {"with_guests": {"r2SCAN": 58.6, "PBEsol": 59.9, "RPBE": 52.0, "r2SCAN+rVV10": 60.5}, "clean": {"r2SCAN": 62.9, "PBEsol": 63.0, "RPBE": 55.3, "r2SCAN+rVV10": 65.0}}, "cut": {"bonds_broken_in_the_cell": "8 Ta–N of 2.23 Å", "outermost_atoms": "4 N on the upper face and 4 Ta on the lower", "gap_between_its_atomic_planes_ang": 1.7}, "perfect_crystal_r2SCAN": {"space_group": "P-6m2 (187)", "conventional_cell_to_which_the_indices_refer": {"a_ang": 2.936, "c_ang": 2.885, "gamma": 120.0}, "atoms": [{"element": "Ta", "neighbours_ang": "6 N at 2.226", "bader_charge_e": 1.64}, {"element": "N", "neighbours_ang": "6 Ta at 2.226", "bader_charge_e": -1.64}]}, "guest_in_the_crystal_r2SCAN": {"distance_from_the_cut's_middle_ang": 0.35, "neighbours_ang": "1 N at 1.303, 2 Ta at 2.012, 2 Ta at 2.464, 1 N at 2.571, 2 Ta at 2.641, 1 N at 2.691", "bader_charge_e": -0.33, "expansion_along_the_normal_ang": 0.24, "starts_on_the_coarser_mesh": [{"start": "one of the search's", "ended": "as the one given"}, {"start": "one of the search's", "energy_eV": 0.32, "distance_from_the_cut's_middle_ang": 0.81, "neighbours_ang": "1 N at 1.281, 1 Ta at 1.987, 2 Ta at 2.025, 1 N at 2.358"}, {"start": "a shake of the best", "energy_eV": 0.0}], "structure": {"cell_ang": [[0.0, -5.872, 0.0], [5.769, -2.936, 0.0], [0.0, -1.468, 12.949]], "atoms_ang": ["Ta -0.067 -1.457 1.044", "N -1.451 0.007 1.821", "Ta -0.005 -2.937 3.539", "N -1.447 -1.464 4.386", "Ta -0.008 -4.400 6.084", "N -1.446 -2.934 6.935", "Ta -0.009 -5.873 8.625", "N -1.450 -4.407 9.506", "Ta -0.021 -7.330 11.201", "N -1.458 -5.876 12.122", "Ta 2.938 -1.457 1.044", "N 1.435 0.035 1.884", "Ta 2.876 -2.937 3.539", "N 1.435 -1.463 4.392", "Ta 2.879 -4.400 6.084", "N 1.435 -2.934 6.923", "Ta 2.879 -5.873 8.625", "N 1.435 -4.440 9.423", "Ta 2.892 -7.330 11.201", "N 1.435 -5.855 12.054", "Ta 5.772 -1.457 0.938", "N 4.322 0.007 1.821", "Ta 5.763 -2.924 3.541", "N 4.318 -1.464 4.386", "Ta 5.763 -4.403 6.082", "N 4.317 -2.934 6.935", "Ta 5.764 -5.872 8.623", "N 4.321 -4.407 9.506", "Ta 5.733 -7.368 11.188", "N 4.329 -5.876 12.122", "Ta 8.637 -1.457 0.938", "N 7.205 -0.008 1.871", "Ta 8.646 -2.924 3.541", "N 7.205 -1.464 4.395", "Ta 8.647 -4.403 6.082", "N 7.205 -2.935 6.930", "Ta 8.645 -5.872 8.623", "N 7.205 -4.370 9.435", "Ta 8.676 -7.368 11.188", "N 7.205 -5.917 11.369", "C 7.205 -10.146 -0.289"]}}, "guest_on_a_face_r2SCAN": {"face": "lower", "height_over_the_host's_outermost_atom_ang": -2.03, "neighbours_ang": "1 Ta at 2.026, 1 N at 2.283, 4 Ta at 2.374", "bader_charge_e": -1.55, "work_function_eV": {"upper_face": 5.47, "lower_face": 3.55}, "starts_on_the_coarser_mesh": [{"start": "one of the search's", "energy_eV": 0.13, "face": "lower", "height_over_the_host's_outermost_atom_ang": -1.57, "neighbours_ang": "1 N at 1.569, 2 Ta at 2.206, 4 Ta at 2.236"}, {"start": "one of the search's", "energy_eV": 0.06, "face": "lower", "height_over_the_host's_outermost_atom_ang": -1.48, "neighbours_ang": "1 N at 1.518, 1 Ta at 2.089, 2 Ta at 2.177, 1 Ta at 2.364, 2 Ta at 2.434"}, {"start": "one of the search's", "ended": "as the one given"}, {"start": "a shake of the best", "energy_eV": 0.0}], "structure": {"cell_ang": [[0.0, -5.872, 0.0], [5.769, -2.936, 0.0], [0.0, 0.0, 23.5]], "atoms_ang": ["Ta 1.398 -1.468 6.136", "N -0.061 -0.034 5.560", "Ta 0.022 -2.957 8.748", "N -1.483 -1.468 9.609", "Ta 0.000 -4.404 11.335", "N -1.442 -2.936 12.183", "Ta 0.000 -5.872 13.898", "N -1.441 -4.404 14.733", "Ta 0.002 -7.339 16.495", "N -1.441 -5.871 17.095", "Ta 4.280 -1.468 6.191", "N 2.868 -0.037 5.543", "Ta 2.861 -2.955 8.747", "N 1.440 -1.468 9.605", "Ta 2.885 -4.404 11.335", "N 1.442 -2.936 12.183", "Ta 2.885 -5.872 13.898", "N 1.443 -4.404 14.731", "Ta 2.885 -7.339 16.494", "N 1.443 -5.871 17.095", "Ta 7.177 -1.468 5.488", "N 5.708 0.035 5.560", "Ta 5.791 -2.914 8.748", "N 4.365 -1.468 9.609", "Ta 5.769 -4.404 11.335", "N 4.327 -2.936 12.183", "Ta 5.770 -5.871 13.898", "N 4.327 -4.404 14.732", "Ta 5.770 -7.339 16.493", "N 4.328 -5.871 17.095", "Ta 10.052 -1.468 6.197", "N 8.637 0.038 5.543", "Ta 8.630 -2.916 8.747", "N 7.211 -1.468 9.796", "Ta 8.654 -4.404 11.335", "N 7.211 -2.936 12.183", "Ta 8.654 -5.871 13.898", "N 7.212 -4.404 14.735", "Ta 8.655 -7.339 16.493", "N 7.212 -5.872 17.095", "C 7.208 -7.339 7.513"]}}, "clean_slab_r2SCAN": {"work_function_eV": {"upper_face": 5.45, "lower_face": 3.86}, "largest_move_from_the_crystal's_sites_ang": 1.84}, "rigid_opening_with_guests_r2SCAN": {"columns": ["opening_ang", "energy_J_per_m2", "traction_GPa", "largest_moment_muB"], "rows": ["0 | 0.0 | -0.24 | –", "0.25 | 0.813 | 52.6 | –", "0.41 | 1.718 | 58.6 | –", "0.45 | 1.952 | 58.4 | –", "0.65 | 3.062 | 51.2 | –", "0.9 | 4.127 | 31.3 | 0.21", "1.4 | 4.915 | 7.72 | 0.47", "2.2 | 5.237 | 2.16 | 0.49", "apart | 5.417 | – | 0.46"]}, "rigid_opening_clean_r2SCAN": {"columns": ["opening_ang", "energy_J_per_m2", "traction_GPa", "largest_moment_muB"], "rows": ["0 | 0.0 | 0.01 | –", "0.25 | 0.727 | 50.0 | –", "0.45 | 1.879 | 62.3 | –", "0.51 | 2.256 | 62.9 | –", "0.65 | 3.128 | 60.9 | –", "0.9 | 4.535 | 50.7 | –", "1.4 | 6.119 | 12.6 | 0.72", "2.2 | 6.695 | 3.99 | 0.78", "apart | 6.938 | – | 0.2"]}, "notes_on_the_results": {"doubts": ["From either of two starts, a single point for PBEsol's value kept under half the moments of the state that it repeats, so it may be another magnetic state's.", "From either of two starts, a single point for RPBE's value kept under half the moments of the state that it repeats, so it may be another magnetic state's.", "r²SCAN gave the host's atoms at the faces moments of up to 0.46 μB, though the crystal isn't a magnet. It tends to overstate metals' magnetism.", "Even in the plane's own cell, the clean faces are a reconstruction that the search found, and which may need heat to form. Relaxed as they were cut, their work without spin is 1.98 J/m², or 48%, higher.", "In r²SCAN, with or without rVV10, the rigid cut's Ta face has several magnetic orders, and the cuts with and without the guest needn't be in the same one, so those two changes in the rigid work aren't given."]}, "run_times": ["r²SCAN relaxation of the crystal, in VASP (2 atoms): 229 s on 16 vCPUs (AMD EPYC).", "a search of cuts and their faces on the learned potential PET-MAD (10 atoms): 109 s on 16 vCPUs (AMD EPYC).", "r²SCAN relaxation of a slab, in VASP, 2 runs (10 atoms): 263 to 290 s each on 16 vCPUs (AMD EPYC).", "r²SCAN trial of moments, in VASP (10 atoms): 219 s on 16 vCPUs (AMD EPYC).", "r²SCAN relaxation of a slab, from a shake, in VASP (10 atoms): 478 s on 16 vCPUs (AMD EPYC).", "a search of faces in a wider cell on the learned potential PET-MAD (40 atoms): 562 s on 16 vCPUs (AMD EPYC).", "r²SCAN relaxation of a slab, in VASP, 4 runs (40 to 41 atoms): 622 to 3,607 s each on 32 vCPUs (AMD EPYC).", "r²SCAN trial of moments, in VASP, 5 runs (40 to 41 atoms): 821 to 1,871 s each on 32 vCPUs (AMD EPYC, Intel Xeon).", "r²SCAN relaxation of a slab, from a shake, in VASP, 2 runs (40 to 41 atoms): 2,639 to 4,968 s each on 32 vCPUs (AMD EPYC).", "a search of a guest's sites on the learned potential PET-MAD (40 atoms): 147 s on 16 vCPUs (AMD EPYC).", "r²SCAN single point of the closed cell, in VASP, 3 runs (40 to 41 atoms): 424 to 928 s each on 32 vCPUs (AMD EPYC).", "r²SCAN single point of a slab, in VASP, 5 runs (40 to 41 atoms): 1,896 to 6,333 s each on 32 vCPUs (AMD EPYC).", "r²SCAN single point of a partly opened cut, in VASP, 14 runs (40 to 41 atoms): 821 to 6,525 s each on 32 vCPUs (AMD EPYC, Intel Xeon).", "PBEsol relaxation of the crystal, in VASP (2 atoms): 56 s on 16 vCPUs (AMD EPYC).", "PBEsol single point of the closed cell, in VASP, 2 runs (40 to 41 atoms): 699 to 1,114 s each on 32 vCPUs (AMD EPYC).", "PBEsol single point of a slab, in VASP, 6 runs (40 to 41 atoms): 795 to 4,671 s each on 32 vCPUs (AMD EPYC).", "PBEsol single point of a partly opened cut, in VASP, 2 runs (40 to 41 atoms): 984 to 1,231 s each on 32 vCPUs (AMD EPYC).", "RPBE relaxation of the crystal, in VASP (2 atoms): 53 s on 16 vCPUs (AMD EPYC).", "RPBE single point of the closed cell, in VASP, 2 runs (40 to 41 atoms): 761 to 792 s each on 32 vCPUs (AMD EPYC).", "RPBE single point of a slab, in VASP, 5 runs (40 to 41 atoms): 1,080 to 4,256 s each on 32 vCPUs (AMD EPYC, Intel Xeon).", "RPBE single point of a partly opened cut, in VASP, 2 runs (40 to 41 atoms): 906 to 926 s each on 32 vCPUs (AMD EPYC, Intel Xeon).", "r²SCAN+rVV10 single point of the closed cell, in VASP, 2 runs (40 to 41 atoms): 672 to 1,363 s each on 32 vCPUs (AMD EPYC).", "r²SCAN+rVV10 single point of a slab, in VASP, 4 runs (40 to 41 atoms): 2,311 to 4,935 s each on 32 vCPUs (AMD EPYC, Intel Xeon).", "r²SCAN+rVV10 single point of a partly opened cut, in VASP, 2 runs (40 to 41 atoms): 1,014 to 1,051 s each on 32 vCPUs (AMD EPYC, Intel Xeon).", "a search of a guest's sites under the faces on the learned potential PET-MAD (40 atoms): 38 s on 16 vCPUs (AMD EPYC).", "a search of a guest's sites in the crystal on the learned potential PET-MAD (40 atoms): 176 s on 16 vCPUs (AMD EPYC).", "r²SCAN relaxation of the crystal with its guest, in VASP, 2 runs (41 atoms): 877 to 3,367 s each on 32 vCPUs (AMD EPYC, Intel Xeon).", "r²SCAN relaxation of the crystal with its guest, from a shake, in VASP (41 atoms): 3,186 s on 32 vCPUs (AMD EPYC)."]}